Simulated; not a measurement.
{"series": "Paramagnetic W on a site of a group-IV crystal, at the charge +1, with S = 1/2", "what_changes": "the host or the site, and with them perhaps the atom that holds the spin", "about": "These values are gathered from the members' own records, and the series may have further members that aren't given here. A pair of members is compared in the methods that have both. The methods disagree on it if two put it in opposite orders, each by more than any stated margin, and it's otherwise too close to tell if one is within that margin. Signs are counted likewise. A percentage is null where the mean size is within the margin. Agreement between methods doesn't show that they're right.", "quantities": [{"quantity": "the isotropic hyperfine coupling of ¹⁸³W, in MHz", "methods_and_checks": ["These are calculated by DFT in VASP, in HSE06, a dielectric-dependent PBE0, r²SCAN and PBEsol, all at HSE06's static structure, with no spin–orbit coupling. Even in the hybrids, a small isotropic part can be off by tens of per cent or more for that reason, as each record's tests on radicals show. Each cell has one k-point. For the same spin density a coupling goes as 1/S. Against measured couplings, HSE06's median error in size was 7% for nuclei other than transition-metal guests' own, which passed our check, and 39% for those, which missed it: d³ and d⁵ ions were too small, and the d⁷ and d⁸ ions of Co, Ni and Cu too large."], "members": [{"member": "W_C(+1) in diamond", "note": "the PAW file's error in its metal's a is large", "HSE06": -80.6, "DD-PBE0": -88.4, "PBEsol": -46.5}, {"member": "W_Si(+1) in 3C-SiC", "note": "its own record has a further note; the PAW file's error in its metal's a is large", "HSE06": -90.8, "DD-PBE0": -101.0, "PBEsol": -49.5}, {"member": "W_Si(+1) in 4H-SiC", "note": "on the quasi-cubic site of Si; the PAW file's error in its metal's a is large", "HSE06": -92.0, "DD-PBE0": -99.8, "PBEsol": -58.1}], "agreement": {"margin": 1.0, "all methods": {"on_each_member's_sign": {"agree": 3, "disagree": 0}, "on_each_pair's_order": {"agree": 2, "disagree": 1}}, "DD-PBE0 against HSE06": {"on_each_member's_sign": {"agree": 3, "disagree": 0}, "on_each_pair's_order": {"agree": 2, "disagree": 1}, "mean_difference": -8.6, "mean_absolute_difference_as_percent_of_the_mean_size": 9.8, "mean_absolute_difference_in_changes_between_members_as_percent_of_their_mean_size": 21.1}, "PBEsol against HSE06": {"on_each_member's_sign": {"agree": 3, "disagree": 0}, "on_each_pair's_order": {"agree": 3, "disagree": 0}, "mean_difference": 36.4, "mean_absolute_difference_as_percent_of_the_mean_size": 41.5, "mean_absolute_difference_in_changes_between_members_as_percent_of_their_mean_size": 64.9}}}, {"quantity": "the net spin in the space that is nearer to the guest than to any other atom, in electrons", "methods_and_checks": ["These are calculated by DFT in VASP, in HSE06, a dielectric-dependent PBE0, r²SCAN and PBEsol, all at HSE06's static structure, with no spin–orbit coupling. Even in the hybrids, a small isotropic part can be off by tens of per cent or more for that reason, as each record's tests on radicals show. Each cell has one k-point. For the same spin density a coupling goes as 1/S. Against measured couplings, HSE06's median error in size was 7% for nuclei other than transition-metal guests' own, which passed our check, and 39% for those, which missed it: d³ and d⁵ ions were too small, and the d⁷ and d⁸ ions of Co, Ni and Cu too large."], "members": [{"member": "W_C(+1) in diamond", "note": "the PAW file's error in its metal's a is large", "HSE06": 0.697, "DD-PBE0": 0.686, "r²SCAN": 0.678, "PBEsol": 0.647}, {"member": "W_Si(+1) in 3C-SiC", "note": "its own record has a further note; the PAW file's error in its metal's a is large", "HSE06": 0.709, "DD-PBE0": 0.686, "r²SCAN": 0.689, "PBEsol": 0.517}, {"member": "W_Si(+1) in 4H-SiC", "note": "on the quasi-cubic site of Si; the PAW file's error in its metal's a is large", "HSE06": 0.706, "DD-PBE0": 0.68, "r²SCAN": 0.684, "PBEsol": 0.614}], "agreement": {"margin": 0.02, "all methods": {"on_each_member's_sign": {"agree": 3, "disagree": 0}, "on_each_pair's_order": {"agree": 0, "disagree": 0, "too_close_to_tell": 3}}, "DD-PBE0 against HSE06": {"on_each_member's_sign": {"agree": 3, "disagree": 0}, "on_each_pair's_order": {"agree": 0, "disagree": 0, "too_close_to_tell": 3}, "mean_difference": -0.02, "mean_absolute_difference_as_percent_of_the_mean_size": 2.8, "mean_absolute_difference_in_changes_between_members_as_percent_of_their_mean_size": null}, "r²SCAN against HSE06": {"on_each_member's_sign": {"agree": 3, "disagree": 0}, "on_each_pair's_order": {"agree": 0, "disagree": 0, "too_close_to_tell": 3}, "mean_difference": -0.0203, "mean_absolute_difference_as_percent_of_the_mean_size": 2.9, "mean_absolute_difference_in_changes_between_members_as_percent_of_their_mean_size": null}, "PBEsol against HSE06": {"on_each_member's_sign": {"agree": 3, "disagree": 0}, "on_each_pair's_order": {"agree": 0, "disagree": 0, "too_close_to_tell": 3}, "mean_difference": -0.111, "mean_absolute_difference_as_percent_of_the_mean_size": 15.8, "mean_absolute_difference_in_changes_between_members_as_percent_of_their_mean_size": null}}}]}